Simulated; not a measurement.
{"material": "P6₃mc InN(11-20) on P6₃/mmc MoS₂(0001)", "family": "junctions of semiconductors and insulators", "design": {"substrate": "MoS2", "film": "InN", "fit": 1}, "method": "One abrupt interface between two stoichiometric slabs in vacuum, at 0 K, with the film strained to the substrate. Indices are on the axes of each space group's standard setting. Each crystal was relaxed beforehand in r²SCAN+rVV10 in VASP. The learned potential PET-MAD ranked its faces and endings, and with D3 chose the arrangement, and but for magnetic metals and some other magnets set the film's thinning and inner displacements and each slab's far face, which DFT holds as they are. r²SCAN+rVV10 in our DFT code (PAW, 480 eV, dipole correction) relaxed up to 6 Å on each side of the interface, and the same atoms of each slab alone, for up to three pairs of endings. The values are those of the pair with the highest work of separation less the cost of its two cuts, which is the potential's less what the bare slabs gain in DFT. Band edges are those of the unstrained bulk crystals in HSE06, plus any spin–orbit shift from r²SCAN in VASP, lined up by the atoms' potentials in each slab's middle, and followed to the interface along any field there.", "check_against_measurements": {"summary": "The valence offsets were compared with published measurements on 103 pairs, whatever face was measured, and the conduction offsets on 40, many of them derived from measured gaps. They were 0.91 and 0.93 eV off (root mean square). Half of the valence offsets were within 0.38 eV, but 19 missed by over 1 eV, and the worst by 3.9 eV. Sorted afterwards, those with a face that is said to be made neutral by a partly filled plane, or with a warning of a field, did no better than predicting no change, and those with a gap of over 6 eV were about 1.2 eV off. The work and the dipole are unchecked. About a fifth of the library was added after this comparison: most of its magnets, ordered alloys and semimetals, every crystal of over 24 atoms, and those with Pr, Nd or a noble gas.", "properties": {"valence offset": {"bar": "missed, with a mean error in a change of 0.92 eV, against a bar of 0.35 and 1.76 for predicting no change", "least_change_taken_as_resolved": "0.95 eV"}, "conduction offset": {"bar": "missed, with a mean error in a change of 0.70 eV, against a bar of 0.35 and 1.42 for predicting no change", "least_change_taken_as_resolved": "0.95 eV"}}}, "warnings": ["Nothing tests how far the two crystals would react in time, or whether this interface could be grown. Other faces, endings or oxygen contents can give very different values."], "caution": "Some of these results are doubtful; see the notes after them.", "substrate": {"formula": "MoS2", "space_group": "P6_3/mmc", "lattice_lengths_A": [3.175, 3.175, 12.402], "face": "(0001)", "cells_in_the_ending": 1, "outer_planes_before_relaxing": "S, Mo at 1.6 Å", "on_the_relaxed_bare_face": "each element's outermost atom lies at a depth of 0.0 Å for S and 1.6 Å for Mo", "hse06_gap_eV": 1.45, "r2scan_rvv10_gap_without_spin_orbit_coupling_eV": 1.01, "spin_orbit_coupling_included": true, "bare_ionisation_energy_eV": 5.73, "bare_electron_affinity_eV": 4.29}, "film": {"formula": "InN", "space_group": "P6_3mc", "lattice_lengths_A": [3.54, 3.54, 5.723], "face": "(11-20)", "cells_in_the_ending": 1, "outer_planes_before_relaxing": "In₂N₂, In₂N₂ at 1.8 Å", "on_the_relaxed_bare_face": "each element's outermost atom lies at a depth of 0.0 Å for N and 0.2 Å for In", "note": "The lattice lengths are the unstrained crystal's, and the bare levels the strained film's.", "hse06_gap_eV": 0.68, "r2scan_rvv10_gap_without_spin_orbit_coupling_eV": 0.04, "spin_orbit_coupling_included": true, "bare_ionisation_energy_eV": 5.95, "bare_electron_affinity_eV": 5.26}, "fit": "1 cell of InN(11-20) on 4 of MoS₂(0001), with [0001] along [1-100], in 34.9 Å² and 100 atoms; the film is strained by +3.5% and −3.9% in the plane and +0.1% along its normal", "values": {"valence_offset_eV": 0.06, "conduction_offset_eV": -0.7, "work_of_separation_J_per_m2": 0.47, "shortest_distance_across_A": 2.87, "interface_dipole_eV": 0.28, "alignment": "between types I and II, as the two valence edges are nearly level"}, "standard_errors": {}, "definitions": {"valence_offset_eV": "The film's valence edge less the substrate's.", "conduction_offset_eV": "The film's conduction edge less the substrate's.", "work_of_separation_J_per_m2": "The energy to part the interface into two relaxed slabs, with the film still strained.", "shortest_distance_across_A": "The shortest distance between an atom of the substrate and one of the film.", "interface_dipole_eV": "How far joining raises the film's levels against the substrate's, from where a common vacuum level puts them."}, "search": ["the learned potential PET-MAD, with D3's dispersion, relaxed 32 placings, and has a work of separation of 0.52 J/m² for this one", "MoS₂ ends, before relaxing and in one cell of its face, in S, Mo at 1.6 Å", "InN ends, before relaxing and in one cell of its face, in In₂N₂, In₂N₂ at 1.8 Å"], "other_endings": [], "bonding": "shortest distance across 2.87 Å (In–S, the film's atom first); contacts within 1.17 times their covalent radii and 0.7 Å of both atoms' shortest: In–S 5.7 per nm² at 2.87 Å", "structure": {"cell_A": [[0.0, 5.499, 0.0], [-6.35, 0.0, 0.0], [0.0, 0.0, 60.48]], "symbols": "S Mo S S Mo S S Mo S S Mo S S Mo S S Mo S S Mo S S Mo S S Mo S S Mo S S Mo S S Mo S S Mo S S Mo S S Mo S S Mo S In In N N In In N N In In N N In In N N In In N N In In N N In In N N In In N N In In N N In In N N In In N N In In N N In In N N", "substrate_atoms": 48, "positions_from_the_learned_potential_A": [[-1.59, 0.92, 7.49], [-3.18, 1.83, 9.04], [-1.59, 0.92, 10.6], [-3.17, 1.83, 13.65], [-1.59, 0.92, 15.2], [-3.17, 1.83, 16.76], [-1.59, 0.92, 19.85], [-3.17, 1.83, 21.4], [-1.59, 0.92, 22.96], [-3.17, 1.83, 26.0], [-1.57, 0.92, 27.55], [-3.19, 1.83, 29.07], [-3.18, 3.67, 7.49], [-4.76, 4.58, 9.04], [-3.18, 3.67, 10.6], [-4.76, 4.58, 13.65], [-3.17, 3.67, 15.2], [-4.76, 4.58, 16.76], [-3.17, 3.67, 19.85], [-4.76, 4.58, 21.4], [-3.17, 3.67, 22.96], [-4.76, 4.57, 25.98], [-3.19, 3.67, 27.55], [-4.77, 4.57, 29.11], [-4.76, 0.92, 7.49], [-0.0, 1.83, 9.04], [-4.76, 0.92, 10.6], [-0.0, 1.83, 13.65], [-4.76, 0.92, 15.2], [-0.0, 1.83, 16.76], [-4.76, 0.92, 19.85], [-0.0, 1.83, 21.4], [-4.76, 0.92, 22.96], [-6.35, 1.82, 25.98], [-4.77, 0.89, 27.54], [-6.33, 1.82, 29.11], [-0.0, 3.67, 7.49], [-1.59, 4.58, 9.04], [-0.0, 3.67, 10.6], [-1.59, 4.58, 13.65], [-0.0, 3.67, 15.2], [-1.59, 4.58, 16.76], [-0.0, 3.67, 19.85], [-1.59, 4.58, 21.4], [-0.0, 3.67, 22.96], [-1.58, 4.58, 26.0], [-6.33, 3.64, 27.54], [-1.56, 4.58, 29.07], [-1.52, 4.41, 52.74], [-3.23, 1.65, 52.74], [-1.3, 2.37, 52.99], [-3.46, 5.12, 52.99], [-4.52, 4.52, 51.24], [-0.23, 1.77, 51.24], [-4.51, 2.37, 51.19], [-0.24, 5.12, 51.19], [-1.34, 4.52, 49.4], [-3.42, 1.77, 49.4], [-1.33, 2.36, 49.44], [-3.42, 5.11, 49.44], [-4.51, 4.53, 47.66], [-0.25, 1.78, 47.66], [-4.51, 2.37, 47.66], [-0.24, 5.12, 47.66], [-1.33, 4.53, 45.89], [-3.42, 1.78, 45.89], [-1.34, 2.37, 45.89], [-3.42, 5.12, 45.89], [-4.51, 4.53, 44.12], [-0.25, 1.78, 44.12], [-4.51, 2.37, 44.12], [-0.24, 5.12, 44.12], [-1.33, 4.53, 42.35], [-3.42, 1.78, 42.35], [-1.34, 2.37, 42.35], [-3.42, 5.12, 42.35], [-4.51, 4.53, 40.58], [-0.25, 1.78, 40.58], [-4.51, 2.37, 40.58], [-0.24, 5.12, 40.58], [-1.33, 4.53, 38.81], [-3.42, 1.78, 38.81], [-1.34, 2.37, 38.81], [-3.42, 5.12, 38.81], [-4.51, 4.53, 37.03], [-0.25, 1.78, 37.03], [-4.51, 2.37, 37.03], [-0.24, 5.12, 37.03], [-1.34, 4.52, 35.28], [-3.42, 1.77, 35.28], [-1.33, 2.37, 35.27], [-3.42, 5.11, 35.27], [-4.52, 4.53, 33.46], [-0.23, 1.78, 33.46], [-4.52, 2.38, 33.51], [-0.24, 5.13, 33.51], [-1.49, 4.44, 31.91], [-3.27, 1.69, 31.91], [-1.31, 2.38, 31.74], [-3.45, 5.13, 31.74]], "relaxed_positions_A": [[-1.59, 0.92, 7.49], [-3.18, 1.83, 9.04], [-1.59, 0.92, 10.6], [-3.17, 1.83, 13.65], [-1.59, 0.92, 15.2], [-3.17, 1.83, 16.76], [-1.59, 0.92, 19.85], [-3.17, 1.83, 21.4], [-1.59, 0.92, 22.96], [-3.17, 1.84, 26.0], [-1.58, 0.92, 27.55], [-3.19, 1.84, 29.09], [-3.18, 3.67, 7.49], [-4.76, 4.58, 9.04], [-3.18, 3.67, 10.6], [-4.76, 4.58, 13.65], [-3.17, 3.67, 15.2], [-4.76, 4.58, 16.76], [-3.17, 3.67, 19.85], [-4.76, 4.58, 21.4], [-3.17, 3.67, 22.96], [-4.76, 4.57, 25.98], [-3.19, 3.67, 27.55], [-4.77, 4.58, 29.11], [-4.76, 0.92, 7.49], [-0.0, 1.83, 9.04], [-4.76, 0.92, 10.6], [0.0, 1.83, 13.65], [-4.76, 0.92, 15.2], [0.0, 1.83, 16.76], [-4.76, 0.92, 19.85], [0.0, 1.83, 21.4], [-4.76, 0.92, 22.96], [-6.35, 1.82, 25.98], [-4.77, 0.9, 27.54], [-6.34, 1.83, 29.11], [-0.0, 3.67, 7.49], [-1.59, 4.58, 9.04], [-0.0, 3.67, 10.6], [-1.59, 4.58, 13.65], [0.0, 3.67, 15.2], [-1.59, 4.58, 16.76], [0.0, 3.67, 19.85], [-1.59, 4.58, 21.4], [0.0, 3.67, 22.96], [-1.59, 4.58, 26.0], [-6.34, 3.65, 27.54], [-1.57, 4.58, 29.09], [-1.52, 4.4, 52.77], [-3.23, 1.65, 52.77], [-1.3, 2.37, 53.03], [-3.46, 5.12, 53.03], [-4.52, 4.52, 51.27], [-0.23, 1.77, 51.27], [-4.51, 2.37, 51.22], [-0.24, 5.12, 51.22], [-1.34, 4.52, 49.43], [-3.42, 1.77, 49.43], [-1.33, 2.36, 49.47], [-3.42, 5.11, 49.47], [-4.51, 4.53, 47.69], [-0.25, 1.78, 47.69], [-4.51, 2.37, 47.69], [-0.24, 5.12, 47.69], [-1.33, 4.53, 45.92], [-3.42, 1.78, 45.92], [-1.34, 2.37, 45.92], [-3.42, 5.12, 45.92], [-4.51, 4.53, 44.15], [-0.25, 1.78, 44.15], [-4.51, 2.37, 44.15], [-0.24, 5.12, 44.15], [-1.33, 4.53, 42.38], [-3.42, 1.78, 42.38], [-1.34, 2.37, 42.38], [-3.42, 5.12, 42.38], [-4.51, 4.53, 40.61], [-0.25, 1.78, 40.61], [-4.51, 2.37, 40.61], [-0.24, 5.12, 40.61], [-1.33, 4.53, 38.84], [-3.42, 1.78, 38.84], [-1.34, 2.37, 38.84], [-3.42, 5.12, 38.84], [-4.51, 4.53, 37.07], [-0.25, 1.78, 37.07], [-4.51, 2.37, 37.07], [-0.24, 5.12, 37.07], [-1.34, 4.52, 35.32], [-3.42, 1.77, 35.32], [-1.33, 2.36, 35.3], [-3.42, 5.11, 35.3], [-4.52, 4.53, 33.5], [-0.23, 1.78, 33.5], [-4.52, 2.38, 33.54], [-0.24, 5.12, 33.54], [-1.48, 4.44, 31.95], [-3.28, 1.69, 31.95], [-1.31, 2.37, 31.77], [-3.45, 5.12, 31.77]], "largest_force_eV_per_A": 0.059}, "notes_on_the_results": {"warnings": ["r²SCAN all but closes InN's gap, so its edges are less sure."]}, "run_times": ["structure search with the learned potential PET-MAD and D3 (100 atoms): 176 s on 16 vCPUs (AMD EPYC).", "r²SCAN+rVV10 potentials and edges of a bulk crystal in our DFT code, 2 runs (4 to 6 atoms): 4 to 5 s each on 16 vCPUs (AMD EPYC, Intel Xeon).", "HSE06 band edges of a bulk crystal in our DFT code, 2 runs (4 to 6 atoms): 6 s each on 16 vCPUs (AMD EPYC).", "r²SCAN+rVV10 relaxation of a slab in our DFT code, 3 runs (48 to 100 atoms): 62 to 211 s each on 16 vCPUs (AMD EPYC, Intel Xeon).", "r²SCAN+rVV10 single point of a slab in our DFT code, 3 runs (48 to 100 atoms): 47 to 210 s each on 16 vCPUs (AMD EPYC, Intel Xeon)."]}